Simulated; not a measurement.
{"formula": "Gd3Cu2Ge4", "space_group": "C2/m", "property": "magnetic ground state among collinear orders", "method": {"name": "r²SCAN", "program": "dft", "known_error": "On compounds whose moments are Gd's in our tests, it told rightly whether a magnet has a net moment or is an antiferromagnet in 74 of 88, and gave a net moment to 14 of the 68 antiferromagnets. Its competing phases and elements may have used any of our builds. Put on one zero, their energies agreed within 0.13 meV per atom in nine of ten, but about one magnetic run in fifty ended in another state."}, "notes": ["The moments are spins alone, and a site's is that within a sphere whose radius is about 0.4 of its atom's shortest bond.", "A label such as Gd1 counts that element's sites, in the structure's order.", "The polarisation is averaged over about 0.1 eV.", "r²SCAN can choose the wrong magnetic order in a metal."], "caution": "Some of these results are doubtful; see the notes after them.", "structure": {"cell": {"a": 10.837, "b": 4.164, "c": 8.18, "beta": 101.44}, "sites": [["Gd", "2a", 0, 0, 0], ["Gd", "4i", 0.3386, 0, 0.3321], ["Cu", "4i", 0.3899, 0, 0.7164], ["Ge", "4i", 0.0631, 0, 0.387], ["Ge", "4i", 0.2865, 0, 0.9395]], "relaxed_in": "r²SCAN", "starting_structure": "a guess, made by putting other elements into another crystal's structure, and relaxing or resizing it with learned potentials"}, "values": {"magnetic_order": "ferromagnetic", "kind_of_order_is_decided_in_this_method": true, "net_moment_μB_per_formula_unit": 21.78, "magnetisation_T": 1.4, "site_moments_μB": {"Gd1": 7.13, "Gd2": 7.11, "Ge1": -0.04, "Ge2": -0.03}, "spin_polarisation_at_fermi_level_percent": 23, "list_of_orders": [{"order": "parallel spins", "energy_meV_per_magnetic_atom": 0}, {"order": "spins opposed in all of the Gd2–Gd2 pairs at 4.00 Å, all of the Gd1–Gd2 pairs at 4.08 Å and none of the Gd2–Gd2 pairs at 7.02 Å", "energy_meV_per_magnetic_atom": 7.3}, {"order": "spins opposed in all of the Gd2–Gd2 pairs at 4.00 Å, none of the Gd1–Gd2 pairs at 4.08 Å and none of the Gd2–Gd2 pairs at 7.02 Å", "energy_meV_per_magnetic_atom": 7.4}]}, "ground_state": {"method": "r²SCAN", "program": "dft", "energy_above_hull_meV_per_atom": 0}, "notes_on_the_results": {"notes": ["By their coarse meshes of k-points, the list's energies can be several meV off.", "This is the lowest state found from 14 collinear starts. The list's distances and energies, per Gd, are from rougher runs with fewer k-points, on the structure relaxed from parallel spins. With the two compared states relaxed and with the full k-points, the best other state of short period (spins opposed in none of the Gd2–Gd2 pairs at 4.00 Å, half of Gd1–Gd2 at 4.08 Å and all of Gd2–Gd2 at 7.02 Å) lies 11.2 meV per Gd higher. An order that turns over less often, as with two layers up and two down, or unevenly, as with one spin in four, lies closer to parallel spins, at +6.0 meV per Gd with the full k-points, but isn't counted as the best other state. At least one more order whose period is longer than the shortest in its direction lies closer too, and isn't counted either. The list leaves out further states, from +10.3 up."]}}